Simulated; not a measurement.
{"property": "nucleation of a metal on a surface: a small cluster, flat against heaped", "metal": "Ti", "atoms": 6, "substrate": "Ti(0001)", "series": ["Ti clusters on Ti(0001), by the number of atoms", "Clusters of 6 atoms on Ti(0001), by the metal", "Clusters of 6 Ti atoms, by the substrate"], "slab": "The slab was cut from the bulk crystal, and its lowest 32 atoms are held. Its cell has 64 atoms.", "method": "Plane-wave PAW DFT, with a dipole correction, a 3×3 k-mesh and 0.15 eV of Gaussian smearing, from which the energies are extrapolated to none. PBEsol (cutoff 420 eV) chose the structures. r²SCAN+rVV10 (450 eV) and RPBE (420 eV) relaxed those again wherever they give a value, with no wider search. Each of these has its own lattice constant, with r²SCAN+rVV10's c/a. In the DFT code each final energy had a search for lower electronic states with collinear spins, which doesn't try every magnetic order. There is no spin–orbit, zero-point or thermal term, and no vibrations were calculated. The free atom is in each method's lowest state, which needn't be the real atom's.", "search": "The learned potentials PET-MAD-S v1.6.0 and PET-OMat-S v1.0.0 (with D3) relaxed 200 random, grown and altered starts, and any that split or came within 4.3 Å of its periodic image was dropped. PBEsol at 420 eV on a 2×2 k-mesh shifted off Γ began to relax 13 of their low structures, and went on with 6, of which 2 had the full settings. A potential also chose some of the relaxations' steps, but every structure here ends on DFT's own forces (at most 0.06 eV/Å, or 0.08 in the other relaxed methods).", "definitions": "A cluster is heaped if an atom sits on top of others, or stands over 1.2 Å above one and clearly further from the slab, so an upright one counts. Any other is called flat, and can be tilted, puckered or even three-dimensional. Either may be a saddle. One under which a bond of the slab has parted counts apart, as reacted. Reactions, alloying and defects weren't searched for. But for their difference, the energies are of the lower of flat and heaped, and a positive binding is a gain.", "known_errors": "This method missed our own marks against measurements. In r²SCAN+rVV10, dimers' binding on metals had a median error of 47% (0.09 eV; always guessing the measured median gives 34%), too strong in 6 of 14, with the right sign in 10 of 11 changes over 0.1 eV. Lone atoms' binding, nearly all on metals, had a median error of 26% (0.53 eV; always guessing the measured median gives 15%), too strong in 21 of 26, with the right sign in 48 of 62 changes over 0.1 eV. Whether the flat cluster of six is the lower gave the observed wetting in 50 of 59 pairs, and wrongly said 'wets' in 9 and 'does not wet' in 0, while guessing that metals alone are wetted gets 50. No nitride, silica or passivated face was among these. A search of twice the effort from another seed, on 25 random pairs of this sort, ended over 0.1 eV lower for 8 of 129 structures and as much higher for 1 (by at most 1.2 eV, or 11% of that one's binding against free atoms). It found 6 forms that the first hadn't, and missed 3. With a denser mesh (and a metal one layer thicker) or a wider sheet, the binding per atom of 12 clusters of four against free atoms moved by at most 0.09 eV (2%). Heaped less flat moved by at most 0.11 eV (10% of its mean size), but for one case whose new search missed the lowest heap, by 2.0 eV.", "doubts": ["Some of these results are doubtful; see the notes after them."], "energies_eV": {"heaped less flat, for the whole cluster (positive if flat is lower)": {"PBEsol": 0.32, "RPBE": 0.32}, "binding per atom, against lone adatoms": {"PBEsol": 0.45, "r²SCAN+rVV10": 0.18, "RPBE": 0.38}, "binding of the last atom, against a lone adatom": {"PBEsol": 0.6, "r²SCAN+rVV10": 0.45, "RPBE": 0.64}, "energy per atom over the bulk metal": {"PBEsol": 0.29, "r²SCAN+rVV10": 0.49, "RPBE": 0.33}, "binding per atom, against free atoms": {"PBEsol": 5.53, "r²SCAN+rVV10": 4.38, "RPBE": 4.49}, "binding against two clusters, of 4 and 2 atoms": {"PBEsol": 0.92, "r²SCAN+rVV10": 0.65, "RPBE": 0.82}, "binding against two clusters, of 3 and 3 atoms": {"PBEsol": 0.25, "r²SCAN+rVV10": 0.58, "RPBE": 0.31}}, "agreement_on_the_sign": {"heaped less flat, for the whole cluster (positive if flat is lower)": "all 2 methods agree", "binding per atom, against lone adatoms": "all 3 methods agree"}, "changes_of_form": ["In r²SCAN+rVV10 the heaped cluster became flat."], "structures_in_PBEsol": {"surface_cell_ang": [[11.6, 0.0], [5.8, 10.05]], "flat": {"shape": "planar", "raised_atoms": 0, "distances_between_neighbours_ang": [2.7, 2.7, 2.7, 2.73, 2.74, 2.74, 3.13, 3.13, 3.13], "each_atom's_nearest_in_the_slab_ang": ["Ti 2.59, Ti 2.76, Ti 2.85", "Ti 2.43, Ti 2.64", "Ti 2.43, Ti 2.64", "Ti 2.60, Ti 2.76, Ti 2.84", "Ti 2.59, Ti 2.76, Ti 2.85", "Ti 2.43, Ti 2.64"], "heights_over_the_clean_slab's_highest_atom_but_H_ang": [2.16, 1.92, 1.92, 2.16, 2.16, 1.92], "largest_move_of_a_slab_atom_but_H_ang": 0.27, "atoms'_Hirshfeld_moments_muB": [0.0, -0.1, -0.1, 0.0, 0.0, -0.1], "moment_of_the_cell_muB": 10.5, "work_function_eV": 3.52, "binding_within_the_cluster_lifted_off_and_frozen_eV": 13.6, "binding_of_that_frozen_cluster_to_the_slab_eV": 19.6, "distance_to_its_periodic_image_ang": 6.4, "atoms_from_its_middle_ang": ["Ti -1.18 -1.05 0.12", "Ti 1.13 -3.16 -0.12", "Ti -3.30 0.60 -0.12", "Ti -0.32 1.54 0.12", "Ti 1.50 -0.49 0.12", "Ti 2.17 2.56 -0.12"], "nearest_slab_atoms_ang": ["Ti 1.45 -4.27 -2.26", "Ti -4.42 0.87 -2.26", "Ti 2.97 3.39 -2.26", "Ti 0.10 -1.68 -2.05", "Ti 1.41 0.93 -2.05", "Ti -1.52 0.76 -2.05", "Ti 2.82 -1.72 -1.97", "Ti 0.08 3.30 -1.97", "Ti -2.90 -1.58 -1.97", "Ti -1.30 -4.06 -1.85", "Ti 4.16 0.90 -1.85", "Ti -2.87 3.16 -1.85"]}, "heaped": {"shape": "three-dimensional", "raised_atoms": 1, "distances_between_neighbours_ang": [2.5, 2.54, 2.67, 2.68, 2.69, 2.8, 2.81, 2.93, 2.94, 3.49], "each_atom's_nearest_in_the_slab_ang": ["Ti 2.56, Ti 2.58", "Ti 2.55, Ti 2.61", "Ti 2.64, Ti 2.68, Ti 2.75", "Ti 2.59, Ti 2.63, Ti 2.76", "Ti 2.61, Ti 2.62, Ti 2.83", "Ti 2.75"], "heights_over_the_clean_slab's_highest_atom_but_H_ang": [2.03, 2.12, 2.07, 1.98, 2.13, 2.85], "largest_move_of_a_slab_atom_but_H_ang": 0.29, "atoms'_Hirshfeld_moments_muB": [0.0, 0.0, 0.0, 0.0, 0.0, 0.0], "moment_of_the_cell_muB": 10.7, "work_function_eV": 3.45, "binding_within_the_cluster_lifted_off_and_frozen_eV": 15.25, "binding_of_that_frozen_cluster_to_the_slab_eV": 17.62, "distance_to_its_periodic_image_ang": 6.7, "atoms_from_its_middle_ang": ["Ti 2.55 -0.11 -0.17", "Ti 0.84 2.27 -0.07", "Ti -1.92 -1.76 -0.13", "Ti -2.05 1.73 -0.22", "Ti 0.71 -2.21 -0.06", "Ti -0.13 0.08 0.65"], "nearest_slab_atoms_ang": ["Ti 2.30 2.23 -2.16", "Ti 3.78 -0.13 -2.42", "Ti 0.70 -0.11 -1.96", "Ti -3.41 2.30 -2.34", "Ti -0.55 2.40 -2.28", "Ti -0.61 -2.73 -2.26", "Ti 2.27 -2.51 -2.15", "Ti -2.07 -0.17 -2.22", "Ti -3.46 -2.65 -2.23", "Ti 0.93 4.74 -2.07"]}}, "lone_adatom": {"binding_against_the_free_atom_eV": {"PBEsol": 5.09, "r²SCAN+rVV10": 4.2, "RPBE": 4.11}, "in_PBEsol": {"each_atom's_nearest_in_the_slab_ang": ["Ti 2.20"], "heights_over_the_clean_slab's_highest_atom_but_H_ang": [1.8], "largest_move_of_a_slab_atom_but_H_ang": 0.39, "atoms'_Hirshfeld_moments_muB": [1.2], "moment_of_the_cell_muB": 18.3, "work_function_eV": 4.06}}, "free_atom's_unpaired_electrons": {"PBEsol": 4.0, "r²SCAN+rVV10": 4.0, "RPBE": 3.7}, "bulk_metal_cohesive_energy_eV": {"PBEsol": 5.82, "r²SCAN+rVV10": 4.87, "RPBE": 4.81}, "clean_slab_in_PBEsol": {"work_function_eV": 4.47}, "other_runs": "Those of the lone adatom, the clean slab and the other references are in this pair's record of two atoms, and each smaller cluster's in its own.", "notes_on_the_results": {"doubts": ["The program questioned the state or energy of the lone adatom in PBEsol (unconfirmed_state), the flat cluster of 5 in PBEsol (unconfirmed_state), the heaped cluster of 5 in PBEsol (unconfirmed_state), the flat cluster in PBEsol (unconfirmed_state), the heaped cluster in PBEsol (unconfirmed_state) and the clean slab in PBEsol (unconfirmed_state).", "The clean slab is magnetic in PBEsol, r²SCAN+rVV10 and RPBE, which may be an artefact, and the energies there include whatever of that magnetism the metal quenches."]}, "run_times": ["search for a cluster's structures on the learned potential PET-MAD-S v1.6.0 (70 atoms): 337 s on 8 vCPUs (Intel Xeon).", "search for a cluster's structures on the learned potential PET-OMat-S v1.0.0 (70 atoms): 249 s on 8 vCPUs (Intel Xeon).", "PBEsol points of a first look at a cluster (first steps chosen on PET-MAD-S v1.6.0, corrected to them), in the DFT code, 7 runs (70 atoms): 268 to 719 s each on 8 vCPUs (AMD EPYC, Intel Xeon).", "PBEsol points of a first look at a cluster (first steps chosen on PET-OMat-S v1.0.0, corrected to them), in the DFT code, 6 runs (70 atoms): 336 to 3,054 s each on 8 vCPUs (AMD EPYC, Intel Xeon).", "PBEsol points that relax a cluster (first steps chosen on PET-MAD-S v1.6.0, corrected to them), in the DFT code (70 atoms): 309 s on 8 vCPUs (Intel Xeon).", "PBEsol points that relax a cluster (first steps chosen on PET-OMat-S v1.0.0, corrected to them), in the DFT code (70 atoms): 712 s on 8 vCPUs (AMD EPYC 9755).", "PBEsol points that relax a cluster, with the search for lower states (first steps chosen on PET-MAD-S v1.6.0, corrected to them), in the DFT code (70 atoms): 1,642 s on 16 vCPUs (AMD EPYC).", "PBEsol points that relax a cluster, with the search for lower states (first steps chosen on PET-OMat-S v1.0.0, corrected to them), in the DFT code (70 atoms): 2,528 s on 16 vCPUs (Intel Xeon).", "r²SCAN+rVV10 points that relax a cluster, with the search for lower states (first steps chosen on PET-MAD-S v1.6.0, corrected to them), in the DFT code (70 atoms): 1,272 s on 16 vCPUs (Intel Xeon).", "RPBE points that relax a cluster, with the search for lower states (first steps chosen on PET-MAD-S v1.6.0, corrected to them), in the DFT code (70 atoms): 586 s on 16 vCPUs (AMD EPYC).", "PBEsol single points of a cluster lifted off its slab, with the search for lower states, in the DFT code, 2 runs (6 atoms): 172 to 277 s each on 8 vCPUs (AMD EPYC 9755).", "r²SCAN+rVV10 points that relax a cluster, with the search for lower states (first steps chosen on PET-OMat-S v1.0.0, corrected to them), in the DFT code (70 atoms): 2,979 s on 16 vCPUs (Intel Xeon).", "RPBE points that relax a cluster, with the search for lower states (first steps chosen on PET-OMat-S v1.0.0, corrected to them), in the DFT code (70 atoms): 1,209 s on 16 vCPUs (AMD EPYC)."]}